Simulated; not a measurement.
{"formula": "ScTa2Ir9", "space_group": "P4/mmm", "property": "plasma frequency and Fermi velocity", "method": {"name": "r²SCAN", "program": "The DFT code and BoltzTraP2 26.3.1", "known_error": "In our tests on 28 metals, its plasma frequencies missed the measured ones by 13% in the median and were mostly too high, most of all in the magnets Fe and FeSn, at 1.7 and 2.6 times the measured."}, "notes": ["BoltzTraP2 interpolated the bands from 1836 irreducible k-points. The sums over the Fermi surface are at 300 K, without spin–orbit coupling. The plasma frequency is Drude's, unscreened. All electrons are taken to have one mean free path λ, which isn't calculated. Correlations that make electrons heavier are left out."], "structure": {"cell": {"a": 3.906, "c": 11.706}, "sites": [["Sc", "1a", 0, 0, 0], ["Ta", "2g", 0, 0, 0.3306], ["Ir", "1c", 0.5, 0.5, 0], ["Ir", "2e", 0, 0.5, 0.5], ["Ir", "2h", 0.5, 0.5, 0.3351], ["Ir", "4i", 0, 0.5, 0.1713]], "relaxed_in": "r²SCAN", "starting_structure": "a guess, made by putting other elements into another crystal's structure, and relaxing or resizing it with learned potentials"}, "values": {"plasma_frequency_eV": 5.17, "rms_fermi_velocity_1e5_m_per_s": 5.47, "resistivity_times_mean_free_path_1e-16_ohm_m2": 10.8, "lowest_plasma_frequency_eV": 4.86, "highest_plasma_frequency_eV": 5.32, "resistivity_times_mean_free_path_along_best_axis_1e-16_ohm_m2": 10.1, "resistivity_times_mean_free_path_along_worst_axis_1e-16_ohm_m2": 12.4}, "ground_state": {"method": "r²SCAN", "program": "dft", "energy_above_hull_meV_per_atom": 0, "magnetic_order": "none"}, "notes_on_the_results": {"notes": ["The plasma frequency is 5.32 eV in the ab plane and 4.86 along c, with a root mean square of 5.17. On their own k-mesh, these sums have 0.51 states per eV and atom at the Fermi level.", "The resistivity times λ is 10.1 × 10⁻¹⁶ Ω m² in the ab plane and 12.4 along c, with a harmonic mean of 10.8."]}, "run_times": {"this_property": ["r²SCAN single point with band energies (12 atoms, 256 k-points, bands at 56 k-points): 24 s on 4 vCPUs (AMD EPYC).", "r²SCAN single point with band energies, 9 runs (12 atoms, 256 k-points): from 14 s (bands at 126 k-points) to 31 s (bands at 918 k-points) on 16 vCPUs (AMD EPYC), summing to 3.7 min.", "BoltzTraP2, band interpolation and Boltzmann transport, 5 runs (12 atoms, 14 bands): from 6 s (56 irreducible k-points) to 39 s (1,836 irreducible k-points) on 4 vCPUs (AMD EPYC), summing to 79 s.", "Together these used 66 vCPU-minutes."]}}